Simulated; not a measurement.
{"formula": "Ni8RhSe8", "space_group": "Fm-3m", "property": "plasma frequency and Fermi velocity", "method": {"name": "r²SCAN", "program": "The DFT code and BoltzTraP2 26.3.1", "known_error": "In our tests on 28 metals, its plasma frequencies missed the measured ones by 13% in the median and were mostly too high, most of all in the magnets Fe and FeSn, at 1.7 and 2.6 times the measured."}, "notes": ["BoltzTraP2 interpolated the bands from 35 irreducible k-points. The sums over the Fermi surface are at 300 K, without spin–orbit coupling. The plasma frequency is Drude's, unscreened. All electrons are taken to have one mean free path λ, which isn't calculated. Correlations that make electrons heavier are left out.", "These are the figures of the magnetic order that is given, and can change much with that order."], "caution": "The crystal's structure or ground state is in some doubt; see the notes after the results.", "values": {"plasma_frequency_eV": 2.72, "rms_fermi_velocity_1e5_m_per_s": 2.43, "resistivity_times_mean_free_path_1e-16_ohm_m2": 18.3, "spin_polarisation_of_current_percent": 25}, "structure": {"cell": {"a": 10.498}, "sites": [["Ni", "32f", 0.3762, 0.3762, 0.3762], ["Rh", "4a", 0, 0, 0], ["Se", "8c", 0.25, 0.25, 0.25], ["Se", "24e", 0.2408, 0, 0]], "relaxed_in": "r²SCAN", "starting_structure": "a guess, made by putting other elements into another crystal's structure, and relaxing or resizing it with learned potentials"}, "ground_state": {"method": "r²SCAN", "program": "dft", "energy_above_hull_meV_per_atom": 8, "magnetic_order": "ferromagnetic", "kind_of_order_is_decided_in_this_method": false}, "notes_on_the_results": {"notes": ["The mean plasma frequency is 2.15 eV for the majority spin and 1.67 eV for the minority spin, which add in squares. In these sums the two spins have 0.60 and 0.21 states per eV and atom, with root-mean-square velocities of 2.23 and 2.93 × 10⁵ m/s. With one relaxation time, the current's spin polarisation is 25%, in favour of the majority spin.", "The remaining notes are on the crystal's structure and ground state.", "The magnetic order is undecided, since the lowest states are too close to rank with confidence. DFT often gives a metal weak moments that the real one lacks, so this one's may not be real."]}, "run_times": {"this_property": ["r²SCAN single point with band energies, 3 runs (17 atoms, 432 k-points, spin-polarised): from 12 s (bands at 20 k-points) to 62 s (bands at 320 k-points) on 16 vCPUs (AMD EPYC), summing to 96 s.", "BoltzTraP2, band interpolation and Boltzmann transport, 2 runs (17 atoms, 20 bands): 5 s (35 irreducible k-points) and 6 s (20 irreducible k-points) on 4 vCPUs (AMD EPYC).", "Together these used 26 vCPU-minutes."]}}